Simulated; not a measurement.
{"formula": "Rb5AgPoO2", "space_group": "P4/mmm", "property": "band gap", "method": {"name": "HSE06, without phonons or spin–orbit coupling, but for the values that name the coupling", "program": "dft", "known_error": "We have no test against measurement on compounds of Po or At, and in our tests on 56 of Tl, Pb or Bi, HSE06 without spin–orbit coupling missed the measured gap by 0.5 eV on average, and was usually too wide."}, "notes": ["The change that spin–orbit coupling makes to the gap is from HSE06 made self-consistent with it.", "In our tests on 16 gaps under 4 eV, HSE06 with the coupling was 0.2 eV narrower than measured on average, and it can be 1 eV narrower in an ionic crystal.", "The remaining notes are on the crystal's structure and ground state.", "Nearly all the compounds of Po from which the hull is built are copies of like elements' compounds, so a missing competing phase is likelier than usual."], "structure": {"cell": {"a": 5.646, "c": 9.576}, "sites": [["Rb", "1a", 0, 0, 0], ["Rb", "4i", 0, 0.5, 0.2647], ["Ag", "1b", 0, 0, 0.5], ["Po", "1c", 0.5, 0.5, 0], ["O", "2g", 0, 0, 0.2905]], "relaxed_in": "r²SCAN+rVV10", "starting_structure": "a guess, made by putting other elements into another crystal's structure, with its cell estimated from like compounds, by learned potentials and a fit to DFT's volumes"}, "values": {"band_gap_eV": 2.25, "gap_type": "indirect", "valence_top_at": "Z", "conduction_bottom_at": "Γ", "least_direct_gap_eV": 2.3, "least_direct_gap_at": "Γ", "band_gap_with_spin_orbit_eV": 1.76, "gap_type_with_spin_orbit": "indirect, but nearly direct", "least_direct_gap_with_spin_orbit_eV": 1.78}, "ground_state": {"method": "r²SCAN+rVV10", "program": "dft", "energy_above_hull_meV_per_atom": 0, "band_gap_eV": 1.31, "band_gap_with_spin_orbit_eV": 1.25, "magnetic_order": "none"}, "run_times": {"this_property": ["HSE06 single point with band energies (9 atoms, 75 k-points, bands at 5 k-points): 28 s on 16 vCPUs (Intel Xeon).", "HSE06 single point (9 atoms, 18 k-points): 4 s on 16 vCPUs (AMD EPYC).", "HSE06+SOC single point (9 atoms, 18 k-points): 96 s on 16 vCPUs (Intel Xeon).", "Together these used 34 vCPU-minutes."]}}